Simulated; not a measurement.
{"series": "Selective deposition: Hf(NMe₂)₄ [tetrakis(dimethylamido)hafnium] on a layer of PhPO₃H₂ [phenylphosphonic acid] on each surface", "what_changes": "the surface", "about": "These values are gathered from the members' own records, and the series may have further members that aren't given here. A pair of members is compared in the methods that have both. The methods disagree on it if two put it in opposite orders, each by more than any stated margin, and it's otherwise too close to tell if one is within that margin. Signs are counted likewise. A percentage is null where the mean size is within the margin. Agreement between methods doesn't show that they're right.", "quantities": [{"quantity": "the whole precursor's adsorption energy on the full layer, in eV", "methods_and_checks": ["Plane-wave PAW DFT on slabs in the DFT code. Learned potentials proposed the structures, r²SCAN+rVV10 converged them, and any other method is a single point on those. Energies have no zero-point terms. Each member has the fastest of its searched reactions, by transition-state theory at 250 °C and 10 Pa, so the sort can change along the series. A product can fall back until its by-product leaves, or until a further step uses it up, which is assumed to take a second. An H atom that splits off an arriving molecule on a metal is assumed not to return. The layer is one packing in a small periodic cell, on an ideal slab, and a missing molecule repeats in every cell. A real layer has a range of gaps, and boundaries and dirt, and can spread aside to make room. A co-reactant can also change it, as by hydrolysing a silane's remaining ligands. So these numbers don't say whether a real film grows. No barrier in a layer has been checked against a measurement. Forty cases on layers were searched again, from another seed and with twice the effort. In r²SCAN+rVV10, 76 bound states moved by 0.06 eV on average (5% of the binding), and three were lower by 0.2 to 0.9 eV. 126 reactions' tops moved by 0.15 eV (13% of their mean distance from the gas's level): 12 were lower by 0.2 to 1.3 eV, and 14 higher by 0.2 to 1.0. So the fastest rate at 250 °C moved over a hundredfold on 17 of 75 faces. Both searches share their potentials and their rules for sites, and can miss the same path. These are calculated steps on ideal slabs, and no forecast of whether or where a film grows, even where the methods agree. A rule that we built on such steps called 22 of 50 published cases of selective deposition rightly (44%), where always saying “no selectivity” gets 25."], "members": [{"member": "amorphous HfO₂ with 6.7 OH per nm²", "r²SCAN+rVV10": -1.02, "rev-vdW-DF2": -0.83, "optB88-vdW": -1.29, "HSE06-D3(BJ)": -1.06, "ωB97M-V": -1.18}, {"member": "bare W(110)", "r²SCAN+rVV10": -1.03, "rev-vdW-DF2": -0.83, "optB88-vdW": -1.12}], "agreement": {"margin": 0.1, "all methods": {"on_each_member's_sign": {"agree": 2, "disagree": 0}, "on_each_pair's_order": {"agree": 0, "disagree": 0, "too_close_to_tell": 1}}, "rev-vdW-DF2 against r²SCAN+rVV10": {"on_each_member's_sign": {"agree": 2, "disagree": 0}, "on_each_pair's_order": {"agree": 0, "disagree": 0, "too_close_to_tell": 1}, "mean_difference": 0.195, "mean_absolute_difference_as_percent_of_the_mean_size": 19.0, "mean_absolute_difference_in_changes_between_members_as_percent_of_their_mean_size": null}, "optB88-vdW against r²SCAN+rVV10": {"on_each_member's_sign": {"agree": 2, "disagree": 0}, "on_each_pair's_order": {"agree": 0, "disagree": 0, "too_close_to_tell": 1}, "mean_difference": -0.18, "mean_absolute_difference_as_percent_of_the_mean_size": 17.6, "mean_absolute_difference_in_changes_between_members_as_percent_of_their_mean_size": null}}}, {"quantity": "the whole precursor's adsorption energy on the layer with one molecule missing, in eV", "methods_and_checks": ["Plane-wave PAW DFT on slabs in the DFT code. Learned potentials proposed the structures, r²SCAN+rVV10 converged them, and any other method is a single point on those. Energies have no zero-point terms. Each member has the fastest of its searched reactions, by transition-state theory at 250 °C and 10 Pa, so the sort can change along the series. A product can fall back until its by-product leaves, or until a further step uses it up, which is assumed to take a second. An H atom that splits off an arriving molecule on a metal is assumed not to return. The layer is one packing in a small periodic cell, on an ideal slab, and a missing molecule repeats in every cell. A real layer has a range of gaps, and boundaries and dirt, and can spread aside to make room. A co-reactant can also change it, as by hydrolysing a silane's remaining ligands. So these numbers don't say whether a real film grows. No barrier in a layer has been checked against a measurement. Forty cases on layers were searched again, from another seed and with twice the effort. In r²SCAN+rVV10, 76 bound states moved by 0.06 eV on average (5% of the binding), and three were lower by 0.2 to 0.9 eV. 126 reactions' tops moved by 0.15 eV (13% of their mean distance from the gas's level): 12 were lower by 0.2 to 1.3 eV, and 14 higher by 0.2 to 1.0. So the fastest rate at 250 °C moved over a hundredfold on 17 of 75 faces. Both searches share their potentials and their rules for sites, and can miss the same path. These are calculated steps on ideal slabs, and no forecast of whether or where a film grows, even where the methods agree. A rule that we built on such steps called 22 of 50 published cases of selective deposition rightly (44%), where always saying “no selectivity” gets 25."], "members": [{"member": "amorphous HfO₂ with 6.7 OH per nm²", "r²SCAN+rVV10": -1.03, "rev-vdW-DF2": -0.85, "optB88-vdW": -1.31, "HSE06-D3(BJ)": -1.12, "ωB97M-V": -1.17}, {"member": "bare W(110)", "r²SCAN+rVV10": -2.6, "rev-vdW-DF2": -1.98, "optB88-vdW": -2.09}], "agreement": {"margin": 0.1, "all methods": {"on_each_member's_sign": {"agree": 2, "disagree": 0}, "on_each_pair's_order": {"agree": 1, "disagree": 0}}, "rev-vdW-DF2 against r²SCAN+rVV10": {"on_each_member's_sign": {"agree": 2, "disagree": 0}, "on_each_pair's_order": {"agree": 1, "disagree": 0}, "mean_difference": 0.4, "mean_absolute_difference_as_percent_of_the_mean_size": 22.0, "mean_absolute_difference_in_changes_between_members_as_percent_of_their_mean_size": 28.0}, "optB88-vdW against r²SCAN+rVV10": {"on_each_member's_sign": {"agree": 2, "disagree": 0}, "on_each_pair's_order": {"agree": 1, "disagree": 0}, "mean_difference": 0.115, "mean_absolute_difference_as_percent_of_the_mean_size": 21.8, "mean_absolute_difference_in_changes_between_members_as_percent_of_their_mean_size": 50.3}}}]}